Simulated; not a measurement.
{"material": "Fd-3m SrPd₂(100) on I4₁/amd TiO₂(112)", "family": "metals on semiconductors and insulators", "design": {"substrate": "TiO2 I4_1/amd", "film": "SrPd2", "fit": 1}, "method": "One abrupt interface between two stoichiometric slabs in vacuum, at 0 K, with the film strained to the substrate. Indices are on the axes of each space group's standard setting. Each crystal was relaxed beforehand in r²SCAN+rVV10 in VASP. The learned potential PET-MAD ranked its faces and endings, and with D3 chose the arrangement, and but for magnetic metals and some other magnets set the film's thinning and inner displacements and each slab's far face, which DFT holds as they are. r²SCAN+rVV10 in our DFT code (PAW, 480 eV, dipole correction) relaxed up to 6 Å on each side of the interface, and the same atoms of each slab alone, for up to three pairs of endings. The values are those of the pair with the highest work of separation less the cost of its two cuts, which is the potential's less what the bare slabs gain in DFT. Band edges are those of the unstrained bulk crystals in HSE06, plus any spin–orbit shift from r²SCAN in VASP, lined up by the atoms' potentials in each slab's middle, and followed to the interface along any field there.", "check_against_measurements": {"summary": "The barriers were compared with published measurements on 249 pairs, whatever face was measured and with a pair's two barriers related by its measured gap, and were 0.45 eV off for electrons and 0.53 for holes (root mean square), with the largest misses on wide gaps. Their differences between two substrates under one metal beat predicting none, though for electrons only narrowly without the gaps of over 5 eV, but those between two metals on one substrate didn't: they were 0.44 eV off against 0.38, though 70% of those measured at 0.2 eV or more had the right sign. The works were compared with those of 62 pairs, mostly from liquid drops on ceramics or glass and then raised by 28% (the median by which the solid metals' calculated surface energies exceed their liquids' measured surface tensions), and were 0.76 J/m² too high on average, most of all on nitrides, SiC and diamond, and their differences were worse than predicting none (1.04 against 0.54 J/m²). The dipole is unchecked. Where two metals' barriers were calculated to differ by 0.65 eV or more, the measured difference was typically a third of that, so a ranking of metals is the calculation's, and may not hold in real contacts. The 25 electron barriers that were calculated at 0.6 eV or less, with 1.5 eV or more for holes, were 0.5 eV too low on average. About a fifth of the library was added after this comparison: most of its magnets, ordered alloys and semimetals, every crystal of over 24 atoms, and those with Pr, Nd or a noble gas. Eleven electron barriers with those metals, seven of them Cr's, were then 0.77 eV off, or 0.43 without Cr on BN, which was 2.2 eV too low. Three more were stopped unfinished.", "properties": {"electron barrier": {"bar": "missed, with an error in a change of substrate of 0.63 eV, against a bar of 0.40 and 1.31 for predicting no change", "least_change_taken_as_resolved": "0.65 eV"}, "hole barrier": {"bar": "missed, with an error in a change of substrate of 0.80 eV, against a bar of 0.40 and 1.71 for predicting no change", "least_change_taken_as_resolved": "0.8 eV"}}, "failed": {"a barrier's change between two metals on one substrate": "an error of 0.44 eV, against a bar of 0.40 and 0.38 for predicting no change", "work of separation": "an error in a change of 1.04 J/m², against a bar of 0.45 and 0.54 for predicting no change"}}, "known_limit": "Against measurements of liquid metals on crystals with a gap, this method's works of separation did worse than predicting no change. They are those of ideal, clean faces, and can be many times the measured ones, above all on diamond, SiC and nitrides. Our DFT code often warns that a k-mesh, which is shifted off Γ, lacks the crystal's symmetry. For 107 bulk crystals with that warning, the HSE06 gaps were within 0.1 eV of VASP's. Its effect on the slabs is untested.", "warnings": ["Nothing tests how far the two crystals would react in time, or whether this interface could be grown. Other faces, endings or oxygen contents can give very different values."], "caution": "Some of these results are doubtful; see the notes after them.", "substrate": {"formula": "TiO2", "space_group": "I4_1/amd", "lattice_lengths_A": [3.785, 3.785, 9.516], "face": "(112)", "cells_in_the_ending": 1, "outer_planes_before_relaxing": "O₂, Ti₂ at 1.0 Å, O₂ at 1.9 Å, O₂ at 2.3 Å", "on_the_relaxed_bare_face": "each element's outermost atom lies at a depth of 0.0 Å for O and 1.0 Å for Ti", "hse06_gap_eV": 3.59, "r2scan_rvv10_gap_without_spin_orbit_coupling_eV": 2.48, "spin_orbit_coupling_included": false, "bare_ionisation_energy_eV": 8.77, "bare_electron_affinity_eV": 5.17}, "film": {"formula": "SrPd2", "space_group": "Fd-3m", "lattice_lengths_A": [7.834, 7.834, 7.834], "face": "(100)", "cells_in_the_ending": 1, "outer_planes_before_relaxing": "Sr, Pd₂ at 1.0 Å, Sr at 2.0 Å, Pd₂ at 2.9 Å", "on_the_relaxed_bare_face": "each element's outermost atom lies at a depth of 0.0 Å for Sr and 1.2 Å for Pd", "note": "The lattice lengths are the unstrained crystal's, and the bare levels the strained film's.", "bare_work_function_eV": 2.44}, "fit": "1 cell of SrPd₂(100) on 1 of TiO₂(112), with [01-1] along [1-10], in 29.2 Å² and 66 atoms; the film is strained by −1.4% and −3.4% in the plane and +3.2% along its normal", "values": {"electron_barrier_eV": 0.15, "hole_barrier_eV": 3.44, "work_of_separation_J_per_m2": 1.33, "shortest_distance_across_A": 2.22, "interface_dipole_eV": -2.88}, "standard_errors": {"electron_barrier_eV": 0.2, "hole_barrier_eV": 0.2, "interface_dipole_eV": 0.2}, "definitions": {"electron_barrier_eV": "The substrate's conduction edge less the Fermi level.", "hole_barrier_eV": "The Fermi level less the substrate's valence edge.", "work_of_separation_J_per_m2": "The energy to part the interface into two relaxed slabs, with the film still strained.", "shortest_distance_across_A": "The shortest distance between an atom of the substrate and one of the film.", "interface_dipole_eV": "How far joining raises the film's levels against the substrate's, from where a common vacuum level puts them.", "standard_errors": "Rough allowances for tied endings, a field in a slab, charge in r²SCAN's bands or a semimetal's gap on the k-mesh. They aren't statistical, and leave out the method's own error."}, "search": ["the learned potential PET-MAD, with D3's dispersion, relaxed 32 placings of 3 pairs of endings, and has a work of separation of 1.49 J/m² for this one", "TiO₂ ends, before relaxing and in one cell of its face, in O₂, Ti₂ at 1.0 Å, O₂ at 1.9 Å, O₂ at 2.3 Å", "SrPd₂ ends, before relaxing and in one cell of its face, in Sr, Pd₂ at 1.0 Å, Sr at 2.0 Å, Pd₂ at 2.9 Å"], "other_endings": ["in the same DFT with SrPd₂ ending in Pd₂, Sr at 1.0 Å, Pd₂ at 2.0 Å, Sr at 2.9 Å, which ranks 0.14 J/m² behind: electron barrier 0.22 eV, hole barrier 3.38 eV, dipole −1.54 eV and work of separation 1.15 J/m², with a bare work function of 3.85 eV for SrPd₂ and Pd–O nearest across (its joined cell's furthest atom, of Sr, moved 0.37 Å; less sure, for charge in r²SCAN's own bands)", "in the same DFT with SrPd₂ ending in Pd, Sr at 1.0 Å, Pd₂ at 2.0 Å, Sr at 2.9 Å (the cut goes through a plane of Pd₂, and leaves it partly filled, with Pd), which ranks 0.17 J/m² behind: electron barrier 0.19 eV, hole barrier 3.41 eV, dipole −2.31 eV and work of separation 1.27 J/m², with a bare work function of 3.05 eV for SrPd₂ and Pd–O nearest across (its joined cell's furthest atom, of Sr, moved 0.52 Å; less sure, for charge in r²SCAN's own bands)"], "bonding": "shortest distance across 2.22 Å (Pd–O, the film's atom first); contacts within 1.17 times their covalent radii and 0.7 Å of both atoms' shortest: Pd–O 3.4 per nm² at 2.22 Å, Sr–O 17.1 per nm² at 2.42–3.01 Å, Pd–Ti 6.8 per nm² at 2.80–3.42 Å, Sr–Ti 3.4 per nm² at 3.07 Å", "structure": {"cell_A": [[5.353, 0.0, 0.0], [0.0, 5.459, 0.0], [0.0, 0.0, 43.2]], "symbols": "O O Ti Ti O O O O Ti Ti O O O O Ti Ti O O O O Ti Ti O O O O Ti Ti O O O O Ti Ti O O O O Ti Ti O O O O Ti Ti O O Pd Pd Sr Pd Pd Sr Pd Pd Sr Pd Pd Sr Pd Pd Sr Pd Pd Sr", "substrate_atoms": 48, "positions_from_the_learned_potential_A": [[4.09, 4.95, 6.78], [5.28, 2.22, 6.78], [4.23, 1.0, 7.77], [5.14, 3.73, 7.76], [0.07, 0.15, 8.76], [3.95, 2.88, 8.76], [1.33, 3.52, 9.02], [2.68, 0.79, 9.02], [1.42, 5.18, 10.04], [2.59, 2.45, 10.05], [2.69, 4.19, 11.01], [1.33, 1.46, 11.01], [3.99, 2.12, 11.4], [0.02, 4.85, 11.4], [4.01, 3.83, 12.36], [5.35, 1.1, 12.36], [5.35, 2.83, 13.33], [4.01, 0.1, 13.33], [1.34, 0.79, 13.72], [2.68, 3.52, 13.72], [1.34, 2.52, 14.69], [2.68, 5.25, 14.69], [2.68, 1.52, 15.66], [1.34, 4.25, 15.66], [4.01, 4.94, 16.05], [5.35, 2.21, 16.05], [4.01, 1.21, 17.02], [5.35, 3.94, 17.02], [5.35, 0.21, 18.0], [4.01, 2.94, 18.0], [1.34, 3.62, 18.38], [2.68, 0.9, 18.38], [1.34, 5.35, 19.36], [2.68, 2.62, 19.36], [2.78, 4.35, 20.28], [1.31, 1.6, 20.4], [3.98, 2.19, 20.76], [0.08, 4.93, 20.76], [4.1, 3.97, 21.61], [5.26, 1.21, 21.71], [5.24, 2.84, 22.87], [4.07, 0.08, 22.78], [1.24, 0.73, 23.07], [2.61, 3.68, 22.81], [1.64, 2.54, 23.74], [2.51, 5.34, 24.01], [3.0, 1.61, 24.65], [1.55, 3.92, 25.05], [4.55, 4.89, 36.42], [4.55, 2.16, 36.42], [1.87, 3.53, 36.12], [0.55, 0.8, 34.51], [3.2, 0.79, 34.51], [4.55, 3.52, 33.67], [1.87, 2.17, 32.58], [1.87, 4.87, 32.58], [4.55, 0.79, 31.62], [3.21, 3.52, 30.59], [0.53, 3.55, 30.58], [1.88, 0.8, 29.6], [4.52, 4.86, 28.57], [4.56, 2.15, 28.59], [1.85, 3.55, 27.56], [0.67, 0.83, 26.71], [3.36, 0.67, 26.57], [4.53, 3.36, 25.42]], "relaxed_positions_A": [[4.09, 4.95, 6.78], [5.28, 2.22, 6.78], [4.23, 1.0, 7.77], [5.14, 3.73, 7.76], [0.07, 0.15, 8.76], [3.95, 2.88, 8.76], [1.33, 3.52, 9.02], [2.68, 0.79, 9.02], [1.42, 5.18, 10.04], [2.59, 2.45, 10.05], [2.69, 4.19, 11.01], [1.33, 1.46, 11.01], [3.99, 2.12, 11.4], [0.02, 4.85, 11.4], [4.01, 3.83, 12.36], [5.35, 1.1, 12.36], [5.35, 2.83, 13.33], [4.01, 0.1, 13.33], [1.34, 0.79, 13.72], [2.68, 3.52, 13.72], [1.34, 2.52, 14.69], [2.68, 5.25, 14.69], [2.68, 1.52, 15.66], [1.34, 4.25, 15.66], [4.01, 4.94, 16.05], [5.35, 2.21, 16.05], [4.01, 1.21, 17.02], [5.35, 3.94, 17.02], [5.35, 0.21, 18.0], [4.01, 2.94, 18.0], [1.34, 3.62, 18.38], [2.68, 0.9, 18.38], [1.34, 5.35, 19.36], [2.68, 2.62, 19.36], [2.76, 4.35, 20.28], [1.33, 1.61, 20.41], [3.99, 2.21, 20.76], [0.08, 4.96, 20.76], [4.09, 3.99, 21.61], [5.28, 1.24, 21.7], [5.26, 2.88, 22.85], [4.06, 0.12, 22.76], [1.2, 0.74, 23.15], [2.61, 3.71, 22.83], [1.65, 2.56, 23.78], [2.53, 5.37, 24.0], [3.06, 1.65, 24.58], [1.58, 3.91, 25.09], [4.52, 4.89, 36.43], [4.52, 2.16, 36.43], [1.84, 3.53, 36.13], [0.53, 0.8, 34.52], [3.18, 0.79, 34.52], [4.52, 3.52, 33.68], [1.85, 2.17, 32.59], [1.85, 4.87, 32.59], [4.53, 0.79, 31.63], [3.18, 3.51, 30.58], [0.51, 3.54, 30.58], [1.85, 0.79, 29.61], [4.5, 4.85, 28.57], [4.51, 2.14, 28.59], [1.83, 3.54, 27.56], [0.63, 0.85, 26.68], [3.32, 0.68, 26.57], [4.52, 3.39, 25.39]], "largest_force_eV_per_A": 0.021}, "notes_on_the_results": {"warnings": ["The Fermi level has reached r²SCAN's own conduction band, whose carriers hold it back, so the barriers are less sure. The edges are read just behind the relaxed atoms."]}, "run_times": ["structure search with the learned potential PET-MAD and D3 (66 atoms): 208 s on 16 vCPUs (AMD EPYC).", "r²SCAN+rVV10 potentials and edges of a bulk crystal in our DFT code (6 atoms): 7 s on 16 vCPUs (Intel Xeon).", "HSE06 band edges of a bulk crystal in our DFT code (6 atoms): 8 s on 16 vCPUs (AMD EPYC).", "r²SCAN+rVV10 relaxation of a slab in our DFT code, 7 runs (18 to 66 atoms): 26 to 239 s each on 16 vCPUs (AMD EPYC, Intel Xeon).", "r²SCAN+rVV10 single point of a slab in our DFT code, 7 runs (18 to 66 atoms): 13 to 101 s each on 16 vCPUs (AMD EPYC)."]}